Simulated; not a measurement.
{"material": "amorphous Si₈₁Ta₁₉ oxide", "family": "silicate, aluminate and oxynitride glasses", "design": {"Al": 0, "Mg": 0, "Sr": 0, "La": 0, "Y": 0, "Sc": 0, "Ta": 19, "Ti": 0, "nitrogen": 0}, "nominal_atomic_percent": {"Si": 26.17, "Ta": 6.14, "O": 67.69}, "method": "One small cell of this glass, which a learned potential quenched from the melt. r²SCAN in the DFT code relaxed the atoms without spin, in a cell whose volume the potential had set, and HSE06 was run on the result. A gap lies between a cell's highest filled and lowest empty levels at Γ, so tail and defect states count. The formation energy is from the elements' crystals and O₂ and N₂ molecules, with no correction. The quench is many orders of magnitude faster than any real melt's, and the glass has no hydrogen or pores, so a deposited film may be denser or lighter. This composition may crystallise or unmix when it is really melted.", "check_against_measurements": "None of these values has been checked against measurements.", "atoms_in_the_cell": {"O": 52, "Si": 21, "Ta": 4}, "shows_crystalline_order": false, "formation_energy_ev_per_atom": -2.91, "r2scan_gap_ev": 4.295, "hse06_gap_ev": 5.514, "relaxation": {"converged": true, "steps": 8, "energy_change_ev": -0.142, "largest_force_left_ev_per_angstrom": 0.066}, "structure_from_the_learned_potential": {"cubic_cell_side_angstrom": 10.63, "positions_angstrom": {"O": [[4.243, 2.728, 8.315], [1.125, 3.348, 1.261], [8.995, 4.623, 7.405], [5.622, 1.013, 1.985], [1.633, 2.592, 4.2], [8.935, 7.57, 3.572], [2.357, 7.566, 1.908], [7.934, 10.503, 2.365], [9.817, 5.54, 5.086], [1.996, 6.2, 7.813], [10.055, 2.965, 5.633], [10.252, 10.237, 8.896], [4.351, 5.052, 7.261], [0.347, 1.946, 7.89], [10.316, 1.629, 10.537], [9.538, 9.073, 0.568], [8.01, 5.397, 9.821], [6.358, 4.695, 1.195], [0.901, 7.415, 4.285], [5.679, 3.811, 3.572], [4.085, 5.614, 2.608], [5.487, 2.899, 6.025], [4.175, 1.396, 10.518], [8.806, 3.474, 0.67], [8.655, 5.865, 1.668], [3.124, 10.497, 1.868], [4.775, 9.498, 0.428], [1.89, 0.558, 6.122], [2.915, 5.855, 5.326], [6.15, 8.178, 5.664], [8.446, 1.357, 8.647], [7.341, 6.605, 7.684], [6.578, 6.307, 3.241], [2.996, 7.832, 9.686], [1.363, 9.688, 0.125], [7.702, 3.977, 5.192], [7.392, 10.259, 10.412], [7.576, 9.564, 7.873], [5.895, 0.773, 8.591], [9.382, 7.947, 5.994], [4.13, 9.788, 5.992], [2.064, 8.794, 7.368], [6.546, 4.056, 8.153], [5.783, 9.901, 3.893], [7.329, 8.149, 1.515], [3.889, 7.968, 4.088], [10.104, 2.693, 2.75], [0.401, 7.805, 9.223], [6.961, 1.602, 4.199], [3.349, 0.241, 8.275], [2.081, 3.795, 6.733], [1.389, 4.992, 3.218]], "Si": [[7.866, 6.991, 2.519], [2.815, 5.255, 6.797], [4.9, 8.936, 4.844], [5.614, 5.118, 2.625], [7.917, 4.813, 0.686], [5.172, 3.674, 7.419], [0.024, 9.18, 10.031], [4.463, 0.36, 1.1], [6.6, 0.434, 3.139], [0.992, 3.441, 2.948], [10.051, 1.221, 8.976], [6.464, 3.05, 4.736], [4.401, 1.264, 8.934], [2.851, 10.136, 6.917], [7.343, 0.209, 8.922], [7.734, 5.115, 8.28], [1.88, 7.647, 8.512], [9.144, 4.274, 5.814], [10.211, 2.751, 1.082], [10.023, 7.1, 4.693], [8.054, 9.523, 1.055]], "Ta": [[1.139, 2.324, 6.104], [7.66, 8.129, 6.725], [2.58, 6.505, 3.583], [2.931, 8.841, 0.728]]}}, "structure_relaxed_by_dft": {"cubic_cell_side_angstrom": 10.63, "positions_angstrom": {"O": [[4.227, 2.664, 8.271], [1.205, 3.245, 1.29], [8.977, 4.646, 7.401], [5.616, 1.053, 1.985], [1.591, 2.606, 4.241], [8.945, 7.58, 3.558], [2.365, 7.583, 1.934], [7.935, 10.529, 2.362], [9.78, 5.518, 5.049], [1.998, 6.216, 7.825], [10.024, 2.942, 5.677], [10.246, 10.255, 8.92], [4.332, 5.031, 7.287], [0.345, 1.962, 7.929], [10.308, 1.608, 10.585], [9.532, 9.052, 0.579], [7.959, 5.433, 9.791], [6.408, 4.678, 1.195], [0.903, 7.378, 4.307], [5.695, 3.777, 3.532], [4.119, 5.602, 2.623], [5.436, 2.903, 5.987], [4.195, 1.391, 10.509], [8.908, 3.552, 0.577], [8.679, 5.908, 1.622], [3.108, 10.533, 1.868], [4.751, 9.505, 0.445], [1.913, 0.593, 6.164], [2.897, 5.817, 5.326], [6.195, 8.239, 5.632], [8.448, 1.381, 8.672], [7.246, 6.562, 7.638], [6.616, 6.28, 3.226], [2.968, 7.872, 9.702], [1.346, 9.717, 0.156], [7.676, 3.959, 5.203], [7.403, 10.271, 10.43], [7.645, 9.56, 7.899], [5.916, 0.737, 8.562], [9.331, 7.909, 5.991], [4.132, 9.812, 5.966], [2.071, 8.785, 7.337], [6.535, 4.005, 8.128], [5.749, 9.888, 3.822], [7.314, 8.17, 1.541], [3.913, 7.93, 4.125], [10.073, 2.83, 2.742], [0.398, 7.83, 9.213], [6.948, 1.571, 4.223], [3.377, 0.167, 8.303], [2.064, 3.804, 6.773], [1.44, 4.981, 3.174]], "Si": [[7.88, 6.998, 2.506], [2.808, 5.266, 6.807], [4.896, 8.954, 4.824], [5.646, 5.101, 2.611], [7.949, 4.84, 0.662], [5.145, 3.644, 7.399], [0.023, 9.183, 10.05], [4.456, 0.365, 1.106], [6.588, 0.444, 3.119], [1.008, 3.435, 2.951], [10.051, 1.236, 9.016], [6.447, 3.031, 4.725], [4.418, 1.217, 8.935], [2.858, 10.134, 6.918], [7.368, 0.205, 8.927], [7.692, 5.1, 8.263], [1.884, 7.672, 8.516], [9.124, 4.262, 5.819], [10.252, 2.78, 1.084], [10.017, 7.085, 4.678], [8.061, 9.525, 1.073]], "Ta": [[1.132, 2.341, 6.134], [7.641, 8.117, 6.75], [2.601, 6.494, 3.563], [2.913, 8.872, 0.75]]}}, "run_times": ["a learned potential's quench at 7 K/ps in LAMMPS, 4 melts to a run, 4 runs (399 to 403 atoms): 3,870 to 5,503 s each on 4 vCPUs (AMD EPYC).", "a learned potential's quench of 6 small cells in LAMMPS (77 atoms): 165 s on 4 vCPUs (AMD EPYC).", "r²SCAN relaxation, 6 runs (77 to 81 atoms): 23 to 76 s each on 16 vCPUs (AMD EPYC, Intel Xeon).", "r²SCAN single point, 6 runs (77 to 81 atoms): 6 to 12 s each on 16 vCPUs (AMD EPYC, Intel Xeon).", "HSE06 single point, 6 runs (77 to 81 atoms): 13 to 21 s each on 16 vCPUs (AMD EPYC, Intel Xeon)."]}